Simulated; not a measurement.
{"material": "Pm-3n W(111) on P6₃/mmc GaS(0001)", "family": "metals on semiconductors and insulators", "design": {"substrate": "GaS", "film": "W Pm-3n", "fit": 1}, "method": "One abrupt interface between two stoichiometric slabs in vacuum, at 0 K, with the film strained to the substrate. Indices are on the axes of each space group's standard setting. Each crystal was relaxed beforehand in r²SCAN+rVV10 in VASP. The learned potential PET-MAD ranked its faces and endings, and with D3 chose the arrangement, and but for magnetic metals and some other magnets set the film's thinning and inner displacements and each slab's far face, which DFT holds as they are. r²SCAN+rVV10 in our DFT code (PAW, 480 eV, dipole correction) relaxed up to 6 Å on each side of the interface, and the same atoms of each slab alone, for up to three pairs of endings. The values are those of the pair with the highest work of separation less the cost of its two cuts, which is the potential's less what the bare slabs gain in DFT. Band edges are those of the unstrained bulk crystals in HSE06, plus any spin–orbit shift from r²SCAN in VASP, lined up by the atoms' potentials in each slab's middle, and followed to the interface along any field there.", "check_against_measurements": {"summary": "The barriers were compared with published measurements on 249 pairs, whatever face was measured and with a pair's two barriers related by its measured gap, and were 0.45 eV off for electrons and 0.53 for holes (root mean square), with the largest misses on wide gaps. Their differences between two substrates under one metal beat predicting none, though for electrons only narrowly without the gaps of over 5 eV, but those between two metals on one substrate didn't: they were 0.44 eV off against 0.38, though 70% of those measured at 0.2 eV or more had the right sign. The works were compared with those of 62 pairs, mostly from liquid drops on ceramics or glass and then raised by 28% (the median by which the solid metals' calculated surface energies exceed their liquids' measured surface tensions), and were 0.76 J/m² too high on average, most of all on nitrides, SiC and diamond, and their differences were worse than predicting none (1.04 against 0.54 J/m²). The dipole is unchecked. Where two metals' barriers were calculated to differ by 0.65 eV or more, the measured difference was typically a third of that, so a ranking of metals is the calculation's, and may not hold in real contacts. The 25 electron barriers that were calculated at 0.6 eV or less, with 1.5 eV or more for holes, were 0.5 eV too low on average. About a fifth of the library was added after this comparison: most of its magnets, ordered alloys and semimetals, every crystal of over 24 atoms, and those with Pr, Nd or a noble gas. Eleven electron barriers with those metals, seven of them Cr's, were then 0.77 eV off, or 0.43 without Cr on BN, which was 2.2 eV too low. Three more were stopped unfinished.", "properties": {"electron barrier": {"bar": "missed, with an error in a change of substrate of 0.63 eV, against a bar of 0.40 and 1.31 for predicting no change", "least_change_taken_as_resolved": "0.65 eV"}, "hole barrier": {"bar": "missed, with an error in a change of substrate of 0.80 eV, against a bar of 0.40 and 1.71 for predicting no change", "least_change_taken_as_resolved": "0.8 eV"}}, "failed": {"a barrier's change between two metals on one substrate": "an error of 0.44 eV, against a bar of 0.40 and 0.38 for predicting no change", "work of separation": "an error in a change of 1.04 J/m², against a bar of 0.45 and 0.54 for predicting no change"}}, "known_limit": "Against measurements of liquid metals on crystals with a gap, this method's works of separation did worse than predicting no change. They are those of ideal, clean faces, and can be many times the measured ones, above all on diamond, SiC and nitrides.", "warnings": ["Nothing tests how far the two crystals would react in time, or whether this interface could be grown. Other faces, endings or oxygen contents can give very different values."], "substrate": {"formula": "GaS", "space_group": "P6_3/mmc", "lattice_lengths_A": [3.578, 3.578, 15.471], "face": "(0001)", "cells_in_the_ending": 1, "outer_planes_before_relaxing": "S, Ga at 1.1 Å", "on_the_relaxed_bare_face": "each element's outermost atom lies at a depth of 0.0 Å for S and 1.1 Å for Ga", "hse06_gap_eV": 2.28, "r2scan_rvv10_gap_without_spin_orbit_coupling_eV": 1.82, "spin_orbit_coupling_included": true, "bare_ionisation_energy_eV": 6.06, "bare_electron_affinity_eV": 3.79}, "film": {"formula": "W", "space_group": "Pm-3n", "lattice_lengths_A": [5.037, 5.037, 5.037], "face": "(111)", "cells_in_the_ending": 1, "outer_planes_before_relaxing": "W, W₃ at 0.7 Å, W at 1.5 Å, W₃ at 2.2 Å", "note": "The lattice lengths are the unstrained crystal's, and the bare levels the strained film's.", "bare_work_function_eV": 4.34}, "fit": "1 cell of W(111) on 4 of GaS(0001), with [01-1] along [11-20], in 44.4 Å² and 80 atoms; the film is strained by +0.5% and +0.5% in the plane and −0.3% along its normal", "values": {"electron_barrier_eV": 0.52, "hole_barrier_eV": 1.75, "work_of_separation_J_per_m2": 1.5, "shortest_distance_across_A": 2.43, "interface_dipole_eV": 0.03}, "standard_errors": {}, "definitions": {"electron_barrier_eV": "The substrate's conduction edge less the Fermi level.", "hole_barrier_eV": "The Fermi level less the substrate's valence edge.", "work_of_separation_J_per_m2": "The energy to part the interface into two relaxed slabs, with the film still strained.", "shortest_distance_across_A": "The shortest distance between an atom of the substrate and one of the film.", "interface_dipole_eV": "How far joining raises the film's levels against the substrate's, from where a common vacuum level puts them."}, "search": ["the learned potential PET-MAD, with D3's dispersion, relaxed 32 placings of 2 pairs of endings, and has a work of separation of 1.50 J/m² for this one", "GaS ends, before relaxing and in one cell of its face, in S, Ga at 1.1 Å", "W ends, before relaxing and in one cell of its face, in W, W₃ at 0.7 Å, W at 1.5 Å, W₃ at 2.2 Å"], "other_endings": ["in the same DFT with W ending in W₃, W at 0.7 Å, W₃ at 1.5 Å, W at 2.2 Å, which ranks 0.15 J/m² behind: electron barrier 0.44 eV, hole barrier 1.83 eV, dipole +0.25 eV and work of separation 1.35 J/m², with a bare work function of 4.48 eV for W and W–S nearest across (its joined cell's furthest atom, of W, moved 0.26 Å)"], "bonding": "shortest distance across 2.43 Å (W–S, the film's atom first); contacts within 1.17 times their covalent radii and 0.7 Å of both atoms' shortest: W–S 15.8 per nm² at 2.43–2.56 Å, W–Ga 2.3 per nm² at 2.66 Å", "structure": {"cell_A": [[7.157, 0.0, 0.0], [-3.578, 6.198, 0.0], [0.0, 0.0, 46.08]], "symbols": "S Ga Ga S S Ga Ga S S Ga Ga S S Ga Ga S S Ga Ga S S Ga Ga S S Ga Ga S S Ga Ga S S Ga Ga S S Ga Ga S S Ga Ga S S Ga Ga S W W W W W W W W W W W W W W W W W W W W W W W W W W W W W W W W", "substrate_atoms": 48, "positions_from_the_learned_potential_A": [[0.0, 2.07, 6.94], [1.79, 1.04, 8.02], [1.79, 1.03, 10.47], [0.0, 2.07, 11.54], [1.79, 1.03, 14.69], [0.0, 2.07, 15.77], [0.0, 2.07, 18.2], [1.79, 1.03, 19.28], [0.0, 2.07, 22.43], [1.79, 1.03, 23.45], [1.82, 1.0, 25.91], [-0.06, 2.09, 27.16], [-1.79, 5.17, 6.94], [-0.0, 4.13, 8.02], [0.0, 4.13, 10.47], [-1.79, 5.16, 11.54], [0.0, 4.13, 14.69], [-1.79, 5.16, 15.77], [-1.79, 5.16, 18.2], [0.0, 4.13, 19.28], [-1.79, 5.16, 22.43], [0.01, 4.14, 23.5], [0.12, 4.12, 25.97], [-1.75, 5.02, 27.18], [3.58, 2.07, 6.94], [5.37, 1.04, 8.02], [5.37, 1.03, 10.47], [3.58, 2.07, 11.54], [5.37, 1.03, 14.69], [3.58, 2.07, 15.77], [3.58, 2.07, 18.2], [5.37, 1.03, 19.28], [3.58, 2.07, 22.43], [5.37, 1.02, 23.5], [5.36, 0.95, 25.97], [3.69, 2.11, 27.17], [1.79, 5.17, 6.94], [3.58, 4.13, 8.02], [3.58, 4.13, 10.47], [1.79, 5.16, 11.54], [3.58, 4.13, 14.69], [1.79, 5.16, 15.77], [1.79, 5.16, 18.2], [3.58, 4.13, 19.28], [1.79, 5.16, 22.43], [3.57, 4.13, 23.5], [3.56, 4.17, 25.97], [1.82, 5.15, 27.27], [0.14, 0.71, 39.14], [-0.68, 5.9, 39.14], [2.41, 2.59, 39.13], [1.81, 5.13, 38.66], [-0.02, 2.99, 37.93], [-2.58, 4.61, 37.93], [4.46, 1.59, 37.93], [1.81, 1.0, 37.11], [0.06, 5.09, 36.44], [2.72, 3.63, 36.44], [6.23, 0.46, 36.44], [5.39, 3.06, 35.75], [3.6, 1.0, 35.03], [0.92, 2.54, 35.03], [-2.66, 5.64, 35.03], [1.81, 5.13, 34.28], [3.61, 3.05, 33.56], [-0.88, 1.52, 33.56], [-0.88, 4.6, 33.56], [1.81, 0.99, 32.83], [3.56, 5.12, 32.13], [4.52, 0.45, 32.13], [0.93, 3.61, 32.13], [5.39, 3.06, 31.39], [0.03, 1.01, 30.68], [-0.89, 5.64, 30.68], [2.72, 2.53, 30.68], [1.81, 5.12, 29.84], [0.05, 3.11, 29.36], [4.43, 4.61, 29.36], [4.52, 1.45, 29.36], [1.81, 0.99, 28.54]], "relaxed_positions_A": [[0.0, 2.07, 6.94], [1.79, 1.04, 8.02], [1.79, 1.03, 10.47], [0.0, 2.07, 11.54], [1.79, 1.03, 14.69], [0.0, 2.07, 15.77], [0.0, 2.07, 18.2], [1.79, 1.03, 19.28], [0.0, 2.07, 22.43], [1.79, 1.03, 23.45], [1.8, 1.0, 25.85], [-0.09, 2.05, 27.14], [-1.79, 5.17, 6.94], [-0.0, 4.13, 8.02], [0.0, 4.13, 10.47], [-1.79, 5.16, 11.54], [0.0, 4.13, 14.69], [-1.79, 5.16, 15.77], [-1.79, 5.16, 18.2], [0.0, 4.13, 19.28], [-1.79, 5.16, 22.43], [0.01, 4.14, 23.51], [0.17, 4.09, 25.95], [-1.71, 5.03, 27.15], [3.58, 2.07, 6.94], [5.37, 1.04, 8.02], [5.37, 1.03, 10.47], [3.58, 2.07, 11.54], [5.37, 1.03, 14.69], [3.58, 2.07, 15.77], [3.58, 2.07, 18.2], [5.37, 1.03, 19.28], [3.58, 2.07, 22.43], [5.37, 1.02, 23.52], [5.31, 0.9, 25.96], [3.66, 2.13, 27.14], [1.79, 5.17, 6.94], [3.58, 4.13, 8.02], [3.58, 4.13, 10.47], [1.79, 5.16, 11.54], [3.58, 4.13, 14.69], [1.79, 5.16, 15.77], [1.79, 5.16, 18.2], [3.58, 4.13, 19.28], [1.79, 5.16, 22.43], [3.57, 4.13, 23.52], [3.55, 4.24, 25.96], [1.81, 5.14, 27.32], [0.14, 0.72, 39.11], [-0.69, 5.91, 39.11], [2.4, 2.6, 39.11], [1.8, 5.14, 38.63], [-0.02, 3.0, 37.9], [-2.59, 4.62, 37.9], [4.46, 1.59, 37.9], [1.81, 1.01, 37.08], [0.05, 5.1, 36.42], [2.71, 3.64, 36.42], [6.23, 0.47, 36.42], [5.38, 3.07, 35.72], [3.59, 1.01, 35.0], [0.91, 2.55, 35.0], [-2.67, 5.65, 35.0], [1.8, 5.13, 34.26], [3.61, 3.05, 33.53], [-0.87, 1.54, 33.53], [-0.9, 4.61, 33.53], [1.8, 1.0, 32.79], [3.57, 5.13, 32.1], [4.5, 0.46, 32.1], [0.92, 3.61, 32.1], [5.38, 3.07, 31.36], [0.04, 1.02, 30.64], [-0.9, 5.66, 30.64], [2.7, 2.53, 30.64], [1.8, 5.14, 29.85], [0.04, 3.13, 29.32], [4.42, 4.62, 29.32], [4.52, 1.46, 29.32], [1.8, 1.0, 28.51]], "largest_force_eV_per_A": 0.078}, "run_times": ["structure search with the learned potential PET-MAD and D3 (80 atoms): 148 s on 16 vCPUs (AMD EPYC).", "r²SCAN+rVV10 potentials and edges of a bulk crystal in our DFT code (8 atoms): 5 s on 16 vCPUs (AMD EPYC).", "HSE06 band edges of a bulk crystal in our DFT code (8 atoms): 5 s on 16 vCPUs (AMD EPYC).", "r²SCAN+rVV10 relaxation of a slab in our DFT code, 5 runs (32 to 80 atoms): 20 to 404 s each on 16 vCPUs (AMD EPYC).", "r²SCAN+rVV10 single point of a slab in our DFT code, 5 runs (32 to 80 atoms): 33 to 268 s each on 16 vCPUs (AMD EPYC, Intel Xeon)."]}